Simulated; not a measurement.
{"material": "I-42m Cu₂CdSiTe₄(110) on R3m CsGeI₃(11-20)", "family": "junctions of semiconductors and insulators", "design": {"substrate": "CsGeI3", "film": "Cu2CdSiTe4", "fit": 1}, "method": "One abrupt interface between two stoichiometric slabs in vacuum, at 0 K, with the film strained to the substrate. Indices are on the axes of each space group's standard setting. Each crystal was relaxed beforehand in r²SCAN+rVV10 in VASP. The learned potential PET-MAD ranked its faces and endings, and with D3 chose the arrangement, and but for magnetic metals and some other magnets set the film's thinning and inner displacements and each slab's far face, which DFT holds as they are. r²SCAN+rVV10 in our DFT code (PAW, 480 eV, dipole correction) relaxed up to 6 Å on each side of the interface, and the same atoms of each slab alone, for up to three pairs of endings. The values are those of the pair with the highest work of separation less the cost of its two cuts, which is the potential's less what the bare slabs gain in DFT. Band edges are those of the unstrained bulk crystals in HSE06, plus any spin–orbit shift from r²SCAN in VASP, lined up by the atoms' potentials in each slab's middle, and followed to the interface along any field there.", "check_against_measurements": {"summary": "The valence offsets were compared with published measurements on 103 pairs, whatever face was measured, and the conduction offsets on 40, many of them derived from measured gaps. They were 0.91 and 0.93 eV off (root mean square). Half of the valence offsets were within 0.38 eV, but 19 missed by over 1 eV, and the worst by 3.9 eV. Sorted afterwards, those with a face that is said to be made neutral by a partly filled plane, or with a warning of a field, did no better than predicting no change, and those with a gap of over 6 eV were about 1.2 eV off. The work and the dipole are unchecked. About a fifth of the library was added after this comparison: most of its magnets, ordered alloys and semimetals, every crystal of over 24 atoms, and those with Pr, Nd or a noble gas.", "properties": {"valence offset": {"bar": "missed, with a mean error in a change of 0.92 eV, against a bar of 0.35 and 1.76 for predicting no change", "least_change_taken_as_resolved": "0.95 eV"}, "conduction offset": {"bar": "missed, with a mean error in a change of 0.70 eV, against a bar of 0.35 and 1.42 for predicting no change", "least_change_taken_as_resolved": "0.95 eV"}}}, "known_limit": "Our DFT code often warns that a k-mesh, which is shifted off Γ, lacks the crystal's symmetry. For 107 bulk crystals with that warning, the HSE06 gaps were within 0.1 eV of VASP's. Its effect on the slabs is untested.", "warnings": ["Nothing tests how far the two crystals would react in time, or whether this interface could be grown. Other faces, endings or oxygen contents can give very different values."], "caution": "Some of these results are doubtful; see the notes after them.", "substrate": {"formula": "CsGeI3", "space_group": "R3m", "lattice_lengths_A": [8.339, 8.339, 10.515], "face": "(11-20)", "cells_in_the_ending": 1, "outer_planes_before_relaxing": "I, CsGeI at 2.1 Å (the cut goes through a plane of I₂, and leaves it partly filled, with I)", "on_the_relaxed_bare_face": "each element's outermost atom lies at a depth of 0.0 Å for I, 1.6 Å for Ge and 2.1 Å for Cs", "hse06_gap_eV": 1.07, "r2scan_rvv10_gap_without_spin_orbit_coupling_eV": 0.84, "spin_orbit_coupling_included": true, "bare_ionisation_energy_eV": 5.2, "bare_electron_affinity_eV": 4.13}, "film": {"formula": "Cu2CdSiTe4", "space_group": "I-42m", "lattice_lengths_A": [6.119, 6.119, 11.788], "face": "(110)", "cells_in_the_ending": 1, "outer_planes_before_relaxing": "CuTe, CdSiTe₂ at 2.2 Å (the cut goes through a plane of Cu₂Te₂, and leaves it partly filled, with CuTe)", "on_the_relaxed_bare_face": "each element's outermost atom lies at a depth of 0.0 Å for Te, 0.8 Å for Cu, 2.1 Å for Si and 2.9 Å for Cd", "note": "The lattice lengths are the unstrained crystal's, and the bare levels the strained film's.", "hse06_gap_eV": 1.14, "r2scan_rvv10_gap_without_spin_orbit_coupling_eV": 0.75, "spin_orbit_coupling_included": true, "bare_ionisation_energy_eV": 5.29, "bare_electron_affinity_eV": 4.15}, "fit": "2 cells of Cu₂CdSiTe₄(110) on 2 of CsGeI₃(11-20), with [1-10] along [1-102], in 101.3 Å² and 156 atoms; the film is strained by +1.6% and −2.3% in the plane and +0.1% along its normal", "values": {"valence_offset_eV": -0.18, "conduction_offset_eV": -0.1, "work_of_separation_J_per_m2": 0.42, "shortest_distance_across_A": 2.46, "interface_dipole_eV": -0.08, "alignment": "between types I and II, as the two conduction edges are nearly level"}, "standard_errors": {}, "definitions": {"valence_offset_eV": "The film's valence edge less the substrate's.", "conduction_offset_eV": "The film's conduction edge less the substrate's.", "work_of_separation_J_per_m2": "The energy to part the interface into two relaxed slabs, with the film still strained.", "shortest_distance_across_A": "The shortest distance between an atom of the substrate and one of the film.", "interface_dipole_eV": "How far joining raises the film's levels against the substrate's, from where a common vacuum level puts them."}, "search": ["the learned potential PET-MAD, with D3's dispersion, relaxed 32 placings, and has a work of separation of 0.39 J/m² for this one", "CsGeI₃ ends, before relaxing and in one cell of its face, in I, CsGeI at 2.1 Å (the cut goes through a plane of I₂, and leaves it partly filled, with I)", "Cu₂CdSiTe₄ ends, before relaxing and in one cell of its face, in CuTe, CdSiTe₂ at 2.2 Å (the cut goes through a plane of Cu₂Te₂, and leaves it partly filled, with CuTe)"], "other_endings": [], "bonding": "shortest distance across 2.46 Å (Cu–I, the film's atom first); contacts within 1.17 times their covalent radii and 0.7 Å of both atoms' shortest: Cu–I 2.0 per nm² at 2.46–2.60 Å, Te–Ge 1.0 per nm² at 2.67 Å, Cd–I 1.0 per nm² at 2.93 Å, Te–Cs 1.0 per nm² at 4.29 Å", "structure": {"cell_A": [[0.233, 8.501, 0.0], [-11.911, 0.0, 0.0], [0.0, 0.0, 64.8]], "symbols": "I Cs Ge I I I Cs Ge I I I Cs Ge I I I Cs Ge I I I Cs Ge I I I Cs Ge I I I Cs Ge I I I Cs Ge I I I Cs Ge I I I Cs Ge I I I Cs Ge I I I Cs Ge I I Cu Te Cd Si Te Te Te Cu Cu Te Cd Si Te Te Te Cu Cu Te Cd Si Te Te Te Cu Cu Te Cd Si Te Te Te Cu Cu Te Cd Si Te Te Te Cu Cu Te Cd Si Te Te Te Cu Cu Te Cd Si Te Te Te Cu Cu Te Cd Si Te Te Te Cu Cu Te Cd Si Te Te Te Cu Cu Te Cd Si Te Te Te Cu Cu Te Cd Si Te Te Te Cu Cu Te Cd Si Te Te Te Cu", "substrate_atoms": 60, "positions_from_the_learned_potential_A": [[-2.78, 2.8, 6.76], [-11.75, 4.22, 8.92], [-2.77, 0.59, 8.35], [-0.06, 0.03, 8.44], [-2.92, 1.97, 10.73], [-2.81, 6.31, 10.67], [0.23, 8.5, 12.78], [-2.68, 4.5, 12.78], [0.06, 4.21, 12.78], [-2.83, 6.32, 14.84], [-2.95, 2.07, 14.88], [0.11, 4.25, 16.95], [-2.8, 0.25, 16.95], [0.18, 8.47, 16.95], [-2.95, 2.07, 19.01], [-2.83, 6.32, 19.05], [0.23, 8.5, 21.11], [-2.68, 4.5, 21.11], [0.06, 4.21, 21.11], [-2.83, 6.32, 23.18], [-2.95, 2.07, 23.22], [0.11, 4.25, 25.28], [-2.8, 0.25, 25.28], [0.18, 8.47, 25.28], [-2.98, 2.23, 27.25], [-2.81, 6.33, 27.54], [-0.32, 0.34, 28.9], [-2.36, 4.47, 29.79], [-11.56, 4.33, 29.32], [-2.12, 6.6, 31.58], [-8.74, 2.8, 6.76], [-5.79, 4.22, 8.92], [-8.73, 0.59, 8.35], [-6.01, 0.03, 8.44], [-8.87, 1.97, 10.73], [-8.77, 6.31, 10.67], [-5.72, 8.5, 12.78], [-8.63, 4.5, 12.78], [-5.89, 4.21, 12.78], [-8.78, 6.32, 14.84], [-8.9, 2.07, 14.88], [-5.84, 4.25, 16.95], [-8.75, 0.25, 16.95], [-5.78, 8.47, 16.95], [-8.9, 2.07, 19.01], [-8.78, 6.32, 19.05], [-5.72, 8.5, 21.11], [-8.63, 4.5, 21.11], [-5.89, 4.21, 21.11], [-8.78, 6.32, 23.18], [-8.9, 2.07, 23.22], [-5.84, 4.25, 25.28], [-8.75, 0.25, 25.28], [-5.78, 8.47, 25.28], [-8.85, 2.28, 27.13], [-8.42, 6.77, 28.35], [-5.42, 0.0, 29.68], [-9.63, 7.07, 30.74], [-5.69, 3.79, 29.65], [-9.24, 1.4, 31.12], [-6.63, 0.68, 57.2], [-8.17, 2.33, 58.04], [-3.87, 2.21, 55.16], [-9.35, 1.98, 55.91], [-4.85, 8.24, 55.59], [-5.11, 4.46, 56.08], [-7.84, 2.06, 53.82], [-6.14, 4.03, 53.76], [-6.32, 8.39, 53.49], [-1.77, 1.95, 53.38], [-9.34, 1.92, 51.43], [-3.39, 1.94, 51.43], [-4.96, 3.92, 51.44], [-5.05, 0.0, 51.43], [-1.82, 1.98, 49.44], [-6.19, 8.32, 49.28], [-6.3, 4.08, 49.26], [-7.77, 1.98, 49.09], [-3.39, 1.92, 47.1], [-9.35, 1.94, 47.11], [-4.84, 8.17, 47.11], [-4.93, 4.25, 47.1], [-7.77, 1.98, 45.12], [-6.31, 4.07, 44.95], [-6.19, 8.33, 44.93], [-1.81, 1.98, 44.76], [-9.34, 1.92, 42.77], [-3.39, 1.94, 42.78], [-4.96, 3.92, 42.78], [-5.05, 0.0, 42.77], [-1.82, 1.98, 40.79], [-6.19, 8.32, 40.62], [-6.3, 4.08, 40.6], [-7.77, 1.98, 40.43], [-3.39, 1.92, 38.44], [-9.35, 1.94, 38.45], [-4.84, 8.17, 38.45], [-4.93, 4.25, 38.44], [-7.74, 1.95, 36.47], [-6.32, 4.08, 36.3], [-6.05, 8.34, 36.17], [-1.81, 2.02, 36.11], [-3.39, 6.36, 34.21], [-3.32, 1.99, 34.06], [-4.91, 3.98, 34.17], [-5.12, 0.2, 33.9], [-1.92, 2.21, 31.98], [-11.44, 1.62, 32.46], [-0.56, 4.93, 57.2], [-2.1, 6.58, 58.04], [-9.71, 6.46, 55.16], [-3.28, 6.23, 55.91], [-10.92, 3.99, 55.59], [-11.18, 0.21, 56.08], [-1.77, 6.31, 53.82], [-0.07, 8.28, 53.76], [-0.48, 4.14, 53.49], [-7.61, 6.2, 53.38], [-3.27, 6.17, 51.43], [-9.23, 6.19, 51.43], [-10.8, 8.17, 51.44], [-10.89, 4.25, 51.43], [-7.66, 6.23, 49.44], [-0.35, 4.07, 49.28], [-0.23, 8.33, 49.26], [-1.69, 6.23, 49.09], [-9.23, 6.17, 47.1], [-3.28, 6.19, 47.11], [-10.92, 3.92, 47.11], [-11.0, 0.0, 47.1], [-1.7, 6.23, 45.12], [-0.24, 8.32, 44.95], [-0.35, 4.08, 44.93], [-7.65, 6.23, 44.76], [-3.27, 6.17, 42.77], [-9.23, 6.19, 42.78], [-10.8, 8.17, 42.78], [-10.89, 4.25, 42.77], [-7.66, 6.23, 40.79], [-0.35, 4.07, 40.62], [-0.23, 8.33, 40.6], [-1.69, 6.23, 40.43], [-9.23, 6.17, 38.44], [-3.28, 6.19, 38.45], [-10.92, 3.92, 38.45], [-11.0, 0.0, 38.44], [-1.69, 6.2, 36.47], [-0.3, 8.35, 36.34], [-0.23, 4.06, 36.17], [-7.61, 6.27, 36.17], [-9.82, 1.97, 34.66], [-9.25, 6.19, 34.25], [-10.99, 8.07, 34.11], [-11.01, 4.37, 33.88], [-7.62, 6.29, 32.32], [-6.11, 4.26, 32.02]], "relaxed_positions_A": [[-2.78, 2.8, 6.76], [-11.75, 4.22, 8.92], [-2.77, 0.59, 8.35], [-0.06, 0.03, 8.44], [-2.92, 1.97, 10.73], [-2.81, 6.31, 10.67], [0.23, 8.5, 12.78], [-2.68, 4.5, 12.78], [0.06, 4.21, 12.78], [-2.83, 6.32, 14.84], [-2.95, 2.07, 14.88], [0.11, 4.25, 16.95], [-2.8, 0.25, 16.95], [0.18, 8.47, 16.95], [-2.95, 2.07, 19.01], [-2.83, 6.32, 19.05], [0.23, 8.5, 21.11], [-2.68, 4.5, 21.11], [0.06, 4.21, 21.11], [-2.83, 6.32, 23.18], [-2.95, 2.07, 23.22], [0.11, 4.25, 25.28], [-2.8, 0.25, 25.28], [0.18, 8.47, 25.28], [-2.98, 2.22, 27.25], [-2.82, 6.32, 27.55], [-0.31, 0.34, 28.92], [-2.37, 4.46, 29.76], [-11.55, 4.34, 29.32], [-2.13, 6.59, 31.58], [-8.74, 2.8, 6.76], [-5.79, 4.22, 8.92], [-8.73, 0.59, 8.35], [-6.01, 0.03, 8.44], [-8.87, 1.97, 10.73], [-8.77, 6.31, 10.67], [-5.72, 8.5, 12.78], [-8.63, 4.5, 12.78], [-5.89, 4.21, 12.78], [-8.78, 6.32, 14.84], [-8.9, 2.07, 14.88], [-5.84, 4.25, 16.95], [-8.75, 0.25, 16.95], [-5.78, 8.47, 16.95], [-8.9, 2.07, 19.01], [-8.78, 6.32, 19.05], [-5.72, 8.5, 21.11], [-8.63, 4.5, 21.11], [-5.89, 4.21, 21.11], [-8.78, 6.32, 23.18], [-8.9, 2.07, 23.22], [-5.84, 4.25, 25.28], [-8.75, 0.25, 25.28], [-5.78, 8.47, 25.28], [-8.83, 2.27, 27.14], [-8.43, 6.77, 28.34], [-5.45, 0.03, 29.65], [-9.64, 7.05, 30.73], [-5.64, 3.84, 29.65], [-9.22, 1.4, 31.1], [-6.64, 0.69, 57.2], [-8.18, 2.33, 58.03], [-3.88, 2.22, 55.15], [-9.36, 1.98, 55.9], [-4.86, 8.25, 55.58], [-5.12, 4.46, 56.08], [-7.85, 2.06, 53.82], [-6.14, 4.04, 53.75], [-6.33, 8.4, 53.49], [-1.77, 1.95, 53.37], [-9.35, 1.92, 51.42], [-3.4, 1.95, 51.43], [-4.97, 3.93, 51.43], [-5.05, 0.01, 51.42], [-1.82, 1.99, 49.44], [-6.2, 8.33, 49.27], [-6.31, 4.08, 49.25], [-7.77, 1.99, 49.09], [-3.4, 1.92, 47.1], [-9.36, 1.95, 47.1], [-4.85, 8.18, 47.1], [-4.94, 4.26, 47.1], [-7.78, 1.99, 45.11], [-6.32, 4.08, 44.94], [-6.19, 8.33, 44.92], [-1.82, 1.99, 44.76], [-9.35, 1.92, 42.77], [-3.4, 1.95, 42.77], [-4.97, 3.93, 42.77], [-5.05, 0.01, 42.77], [-1.82, 1.99, 40.78], [-6.2, 8.33, 40.61], [-6.31, 4.08, 40.6], [-7.77, 1.99, 40.43], [-3.4, 1.92, 38.44], [-9.36, 1.95, 38.44], [-4.85, 8.18, 38.44], [-4.94, 4.26, 38.44], [-7.74, 1.96, 36.46], [-6.32, 4.08, 36.29], [-6.06, 8.35, 36.17], [-1.81, 2.02, 36.11], [-3.4, 6.34, 34.2], [-3.31, 1.99, 34.06], [-4.93, 3.97, 34.15], [-5.11, 0.19, 33.92], [-1.88, 2.24, 32.0], [-11.4, 1.64, 32.49], [-0.56, 4.94, 57.2], [-2.1, 6.58, 58.03], [-9.72, 6.47, 55.15], [-3.29, 6.23, 55.9], [-10.93, 4.0, 55.58], [-11.19, 0.21, 56.08], [-1.77, 6.31, 53.82], [-0.07, 8.29, 53.75], [-0.49, 4.15, 53.49], [-7.61, 6.2, 53.37], [-3.28, 6.17, 51.42], [-9.24, 6.2, 51.43], [-10.81, 8.18, 51.43], [-10.89, 4.26, 51.42], [-7.66, 6.24, 49.44], [-0.36, 4.08, 49.27], [-0.24, 8.33, 49.25], [-1.7, 6.24, 49.09], [-9.23, 6.17, 47.1], [-3.29, 6.2, 47.1], [-10.92, 3.93, 47.1], [-11.01, 0.01, 47.1], [-1.71, 6.24, 45.11], [-0.24, 8.33, 44.94], [-0.35, 4.08, 44.92], [-7.66, 6.24, 44.76], [-3.28, 6.17, 42.77], [-9.24, 6.2, 42.77], [-10.81, 8.18, 42.77], [-10.89, 4.26, 42.77], [-7.66, 6.24, 40.78], [-0.36, 4.08, 40.61], [-0.24, 8.33, 40.6], [-1.7, 6.24, 40.43], [-9.23, 6.17, 38.44], [-3.29, 6.2, 38.44], [-10.92, 3.93, 38.44], [-11.01, 0.01, 38.44], [-1.69, 6.2, 36.45], [-0.29, 8.34, 36.33], [-0.25, 4.06, 36.17], [-7.6, 6.27, 36.18], [-9.8, 1.95, 34.64], [-9.24, 6.19, 34.25], [-11.0, 8.05, 34.09], [-11.0, 4.36, 33.9], [-7.62, 6.3, 32.31], [-6.13, 4.3, 32.01]], "largest_force_eV_per_A": 0.031}, "notes_on_the_results": {"warnings": ["CsGeI₃'s bare levels, and so the dipole, are those of its partly filled plane, and may be far from a real surface's. So may the line-up, where the crystals hardly bond.", "Cu₂CdSiTe₄'s bare levels, and so the dipole, are those of its partly filled plane, and may be far from a real surface's. So may the line-up, where the crystals hardly bond.", "The joined cell has rearranged, moving an atom of I in CsGeI₃ by 3.6 Å and an atom of Cu in Cu₂CdSiTe₄ by 2.1 Å, and another search could end elsewhere."]}, "run_times": ["structure search with the learned potential PET-MAD and D3 (156 atoms): 264 s on 16 vCPUs (AMD EPYC).", "r²SCAN+rVV10 potentials and edges of a bulk crystal in our DFT code, 2 runs (5 to 8 atoms): 8 to 18 s each on 16 vCPUs (AMD EPYC).", "HSE06 band edges of a bulk crystal in our DFT code, 2 runs (5 to 8 atoms): 12 to 15 s each on 16 vCPUs (AMD EPYC).", "r²SCAN+rVV10 relaxation of a slab in our DFT code, 3 runs (60 to 156 atoms): 106 to 661 s each on 16 vCPUs (AMD EPYC, Intel Xeon).", "r²SCAN+rVV10 single point of a slab in our DFT code, 3 runs (60 to 156 atoms): 75 to 440 s each on 16 vCPUs (AMD EPYC, Intel Xeon)."]}